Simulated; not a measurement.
{"series": "Adsorption of the methylaluminium chlorides on bare monoclinic HfO₂(001), beyond DFT", "what_changes": "the number of Cl", "about": "These values are gathered from the members' own records, and the series may have further members that aren't given here. A pair of members is compared in the methods that have both. The methods disagree on it if two put it in opposite orders, each by more than any stated margin, and it's otherwise too close to tell if one is within that margin. Signs are counted likewise. A percentage is null where the mean size is within the margin. Agreement between methods doesn't show that they're right.", "quantities": [{"quantity": "adsorption energy, in eV", "methods_and_checks": ["Plane-wave PAW DFT, with one adsorbate in a periodic slab's cell. A learned potential proposed the poses, r²SCAN+rVV10 relaxed the best, and the other functionals took its lowest structure, which they relaxed again on metals and left as it was elsewhere, so another form may be lower in them. Each value is for the lowest structure found in which the adsorbate stays whole, counted from the clean slab and the free adsorbate, and is negative for binding. A member that reacted in every start, or in effect in its lowest structure, is missing. Reactions weren't searched for and no barrier was calculated, so a member with no remark on a lower product may be only metastable too. Members can also differ in their cell, as each one's coverage shows, and unlike surfaces in their slab's thickness and in how fully they're ended. The methods beyond DFT are single points on r²SCAN+rVV10's structures. The RPA takes the whole slab and PBEsol's orbitals, and rSE adds renormalised single excitations. A CCSD(T)-corrected value is RPA+rSE's on the slab, or failing that r²SCAN+rVV10's, plus CCSD(T)'s difference from it on a capped cluster."], "members": [{"member": "AlMe3", "note": "0.9 per nm²; C bonded to the surface's Hf at 2.43 Å; counted from a metastable form of the clean slab; counted from the monomer, though its vapour can be largely dimers; the search also met a lower product of a reaction, at -3.77 eV in r²SCAN+rVV10; in r²SCAN+rVV10 its class is unchecked against measurements; in RPA+rSE its class is unchecked against measurements", "RPA+rSE": -2.28, "RPA": -2.12, "r²SCAN+rVV10": -2.42, "rev-vdW-DF2": -1.98, "RPBE-D3": -1.86, "HSE06-D3": -2.51, "ωB97M-V": -2.43}, {"member": "AlMe2Cl", "note": "0.9 per nm²; Cl bonded to the surface's Hf at 2.46 Å, with 1 Hf–O bond of the slab opened; counted from a metastable form of the clean slab; counted from the monomer, though its vapour can be largely dimers; in r²SCAN+rVV10 its class is unchecked against measurements; in RPA+rSE its class is unchecked against measurements", "RPA+rSE": -3.22, "RPA": -3.19, "r²SCAN+rVV10": -3.39, "rev-vdW-DF2": -2.9, "RPBE-D3": -2.68, "HSE06-D3": -3.56, "ωB97M-V": -3.39}, {"member": "AlCl3", "note": "0.9 per nm²; Cl bonded to the surface's Hf at 2.54 Å; counted from a metastable form of the clean slab; counted from the monomer, though its vapour can be largely dimers; the search also met a lower product of a reaction, at -5.08 eV in r²SCAN+rVV10; in r²SCAN+rVV10 its class is unchecked against measurements; in RPA+rSE its class is unchecked against measurements", "RPA+rSE": -3.6, "RPA": -3.38, "r²SCAN+rVV10": -3.65, "rev-vdW-DF2": -3.08, "RPBE-D3": -2.55, "HSE06-D3": -3.84, "ωB97M-V": -3.74}], "agreement": {"margin": 0.05, "all methods": {"on_each_member's_sign": {"agree": 3, "disagree": 0}, "on_each_pair's_order": {"agree": 2, "disagree": 1}}, "RPA against RPA+rSE": {"on_each_member's_sign": {"agree": 3, "disagree": 0}, "on_each_pair's_order": {"agree": 3, "disagree": 0}, "mean_difference": 0.137, "mean_absolute_difference_as_percent_of_the_mean_size": 4.5, "mean_absolute_difference_in_changes_between_members_as_percent_of_their_mean_size": 14.4}, "r²SCAN+rVV10 against RPA+rSE": {"on_each_member's_sign": {"agree": 3, "disagree": 0}, "on_each_pair's_order": {"agree": 3, "disagree": 0}, "mean_difference": -0.12, "mean_absolute_difference_as_percent_of_the_mean_size": 4.0, "mean_absolute_difference_in_changes_between_members_as_percent_of_their_mean_size": 9.1}, "rev-vdW-DF2 against RPA+rSE": {"on_each_member's_sign": {"agree": 3, "disagree": 0}, "on_each_pair's_order": {"agree": 3, "disagree": 0}, "mean_difference": 0.38, "mean_absolute_difference_as_percent_of_the_mean_size": 12.5, "mean_absolute_difference_in_changes_between_members_as_percent_of_their_mean_size": 16.7}, "RPBE-D3 against RPA+rSE": {"on_each_member's_sign": {"agree": 3, "disagree": 0}, "on_each_pair's_order": {"agree": 2, "disagree": 1}, "mean_difference": 0.67, "mean_absolute_difference_as_percent_of_the_mean_size": 22.1, "mean_absolute_difference_in_changes_between_members_as_percent_of_their_mean_size": 47.7}, "HSE06-D3 against RPA+rSE": {"on_each_member's_sign": {"agree": 3, "disagree": 0}, "on_each_pair's_order": {"agree": 3, "disagree": 0}, "mean_difference": -0.27, "mean_absolute_difference_as_percent_of_the_mean_size": 8.9, "mean_absolute_difference_in_changes_between_members_as_percent_of_their_mean_size": 8.3}, "ωB97M-V against RPA+rSE": {"on_each_member's_sign": {"agree": 3, "disagree": 0}, "on_each_pair's_order": {"agree": 3, "disagree": 0}, "mean_difference": -0.153, "mean_absolute_difference_as_percent_of_the_mean_size": 5.1, "mean_absolute_difference_in_changes_between_members_as_percent_of_their_mean_size": 2.3}}}]}